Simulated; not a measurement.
{"formula": "Ti4MoBi2", "space_group": "I4/mcm", "property": "Bader charges", "method": {"name": "r²SCAN, with Bader's analysis of the density", "program": "our DFT code", "known_error": "In our tests on over 100 crystals, our DFT code's and VASP's mean charges of an element differed by 0.01 e in the median, and by about 0.3 e at most, in perchlorates, where our DFT code's match a calculation with all the electrons."}, "notes": ["A Bader charge is not an oxidation state: in a salt it's usually smaller, and in an alloy it also counts how the atoms share the space.", "Our own script averages the atoms' charges, and gives any maximum of the density on a bond between two like atoms of a non-metal or metalloid to those atoms.", "Electrons between the atoms, as in an electride, count as an atom's unless the density has a maximum there.", "The values leave out spin–orbit coupling.", "The remaining notes are on the crystal's structure and ground state.", "r²SCAN can give a metal moments that are too large, or that the real one lacks, and can choose the wrong order."], "structure": {"cell": {"a": 10.692, "c": 5.117}, "sites": [["Ti", "16k", 0.0847, 0.2049, 0], ["Mo", "4a", 0, 0, 0.25], ["Bi", "8h", 0.1415, 0.6415, 0]], "relaxed_in": "r²SCAN", "starting_structure": "a guess, made by putting other elements into another crystal's structure, and relaxing or resizing it with learned potentials"}, "values": {"mean_charges_e": {"Ti": 1.05, "Mo": -1.74, "Bi": -1.23}, "mean_basin_volumes_Å3": {"Ti": 13.0, "Mo": 23.5, "Bi": 35.3}}, "ground_state": {"method": "r²SCAN", "program": "our DFT code", "energy_above_hull_meV_per_atom": 74, "magnetic_order": "antiferromagnetic"}, "run_times": {"this_property": ["Our DFT code, r²SCAN single point with Bader charges (28 atoms, 160 k-points, spin-polarised): 68 s on 16 vCPUs (AMD EPYC)."]}}